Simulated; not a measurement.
{"formula": "Na6Be2O5", "space_group": "P4_2/mnm", "property": "Bader charges", "method": {"name": "r²SCAN, with Bader's analysis of the density", "program": "our DFT code", "known_error": "In our tests on over 100 crystals, our DFT code's and VASP's mean charges of an element differed by 0.01 e in the median, and by about 0.3 e at most, in perchlorates, where our DFT code's match a calculation with all the electrons."}, "notes": ["Sites are numbered by element in the order of the structure's list, and are given only where an element's atoms differ by 0.05 e or more.", "A Bader charge is not an oxidation state: in a salt it's usually smaller, and in an alloy it also counts how the atoms share the space.", "Our own script averages the atoms' charges, and gives any maximum of the density on a bond between two like atoms of a non-metal or metalloid to those atoms.", "The remaining notes are on the crystal's structure and ground state.", "The gap in r²SCAN is typically 20 to 30% too narrow, by our tests."], "values": {"mean_charges_e": {"Na": 0.85, "Be": 1.73, "O": -1.71}, "charges_of_unlike_sites_e": {"O1": -1.76, "O2": -1.7}, "mean_basin_volumes_Å3": {"Na": 8.9, "Be": 1.7, "O": 20.9}}, "structure": {"cell": {"a": 5.629, "c": 10.188}, "sites": [["Na", "4d", 0, 0.5, 0.25], ["Na", "4e", 0, 0, 0.2205], ["Na", "4f", 0.3377, 0.3377, 0], ["Be", "4g", 0.1957, 0.8043, 0], ["O", "2a", 0, 0, 0], ["O", "8j", 0.2101, 0.2101, 0.3677]], "relaxed_in": "r²SCAN", "starting_structure": "a guess, made by putting other elements into another crystal's structure, and relaxing or resizing it with learned potentials"}, "ground_state": {"method": "r²SCAN", "program": "our DFT code", "energy_above_hull_meV_per_atom": 0, "magnetic_order": "none"}, "run_times": {"this_property": ["Our DFT code, r²SCAN single point with Bader charges (26 atoms, 128 k-points): 37 s on 4 vCPUs (Intel Xeon)."]}}